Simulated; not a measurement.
{"property": "how strain changes a point defect's energies", "host": "germanium", "formula": "Ge", "defect": "Bi on a site of Ge paired with Ga on a site of Ge", "symbol": "Bi_Ge–Ga_Ge", "method": "Plane-wave PAW DFT, in a supercell of 256 sites with one k-point away from Γ, Gaussian smearing of 0.01 eV and no symmetry, at 0 K and without vibrations, dispersion or spin–orbit coupling. Each charge starts from its own lowest site, structure and spin, which a search of many sites, rebonded shapes and random moves had found in r²SCAN and HSE06, without strain and with an older build. HSE06 relaxed the atoms to 0.005 eV/Å without strain, and to 0.01 at each strain of the series. DD-r²SCAN and r²SCAN each moved the atoms again, without strain. Each method has its own lattice and elastic constants, and its cutoff's middle is 390 eV in HSE06, 450 eV in DD-r²SCAN and 450 eV in r²SCAN. DD-r²SCAN is a dielectric-dependent global hybrid on r²SCAN, whose 5.8% of exact exchange is the inverse of r²SCAN's optical permittivity. Each relaxed cell was searched for lower electronic states. A strained one starts from the unstrained structure and magnetic order, so another form may come lower under strain. Dipoles come from the stress less the perfect supercell's, averaged over the defect's own symmetry.", "known_error": "Against measurements, and as a share of their mean size, HSE06 missed the volumes of 12 dopants in Si, Ge, GaAs and diamond by 20% on average, the pressure shifts of 16 levels in Si, Ge, GaAs and InP by 19%, and the traceless dipoles of 6 defects in Si and diamond by 26%, with every clear sign right. Most of those levels' shifts are largely the band's own. No other host was checked, and so no oxide or nitride.", "definitions": "Strain and stress are positive in tension. The conventional cell's a lies along x and its b in the plane of x and y, and tensors are listed as xx, yy, zz, yz, xz and xy. The elastic dipole is minus the formation energy's slope in the strain, with the atoms' chemical potentials fixed. The relaxation volume is that energy's slope in the pressure, where 1 Å³ is 6.24 meV/GPa. It's the crystal's change of volume at a fixed number of sites. An atom's listed neighbours are only its nearest, and may leave out bonds that are over about a tenth longer. Germanium's gap and conduction edge are taken at L, as in the real crystal, though a method can put Γ lower. Under biaxial strain the crystal is a film on the named plane with a free face, and under uniaxial stress a bar along the named direction with free sides, both by linear elasticity. Slopes are for the printed orientation under each equivalent plane or direction. The series takes at each sign the one that lowers the energy most, as if the defect could turn.", "notes": ["In this host relaxation volumes, and the slopes that follow from them, depend on the supercell's size. In r²SCAN a larger supercell changed 9 of 13 tested states' relaxation volumes in this host by 12 to 36%."], "host_crystal": {"space_group": "Fd-3m", "a_b_c_Å": {"HSE06": [5.686, 5.686, 5.686], "DD-r²SCAN": [5.667, 5.667, 5.667], "r²SCAN": [5.676, 5.676, 5.676]}, "volume_per_atom_Å3": {"HSE06": 22.98, "DD-r²SCAN": 22.75, "r²SCAN": 22.86}, "bulk_modulus_GPa": {"HSE06": 72, "DD-r²SCAN": 74, "r²SCAN": 72}, "elastic_constants_in_HSE06_GPa": {"C11": 128, "C12": 44, "C44": 68}, "band_gap_eV": {"HSE06": 0.74, "DD-r²SCAN": 0.67, "r²SCAN": 0.43}, "gap_under_pressure_meV_per_GPa": {"HSE06": 50.6, "DD-r²SCAN": 48.3, "r²SCAN": 46.5}}, "states": [{"charge": 0, "net_spin_μB": 0, "structure_in_HSE06": {"point_group_within_0.04_Å": "3m", "in_words": "One Ga has 3 Ge at 2.42 Å and 1 Bi at 2.70 Å, and lies 0.31 Å from a site of Ge, which in the perfect crystal has 4 neighbours at a mean 2.46 Å. One Bi has 3 Ge at 2.68 Å and 1 Ga at 2.70 Å, and lies on a site of Ge, which in the perfect crystal has 4 neighbours at a mean 2.46 Å.", "nearest_atoms_Å": ["Ga -0.78 -0.78 0.78", "Bi 0.78 0.78 -0.78", "Ge -2.06 -2.06 -0.83", "Ge 0.83 -2.06 2.06", "Ge -2.06 0.83 2.06", "Ge -0.70 2.36 -2.36", "Ge 2.36 2.36 0.70", "Ge 2.36 -0.70 -2.36"]}, "Bader_charges_and_volumes_in_HSE06": "Ga +0.38 e and 19.0 Å³; Bi -0.07 e and 33.4 Å³", "elastic_dipole_eV": {"HSE06": [7.4, 7.4, 7.4, 0.0, 0.0, 0.0], "DD-r²SCAN": [7.6, 7.6, 7.6, 0.0, 0.0, 0.0], "r²SCAN": [7.4, 7.4, 7.4, 0.0, 0.0, 0.0]}, "relaxation_volume_Å3": {"HSE06": 16.4, "DD-r²SCAN": 16.4, "r²SCAN": 16.6}, "slopes_of_the_formation_energy": {"meV_per_%_of_biaxial_strain": {"(0 0 1), (0 1 0), (1 0 0)": {"HSE06": -96, "DD-r²SCAN": -98, "r²SCAN": -97}}, "meV_per_%_of_strain_under_uniaxial_stress": {"[1 1 0], [1 -1 0], [1 0 -1], [0 1 1], [1 0 1], [0 1 -1]": {"HSE06": -47, "DD-r²SCAN": -48, "r²SCAN": -47}}}}], "agreement_of_the_methods": "Each of the defect's volumes and slopes has 3 methods. Of the 3 that aren't close to zero, they agree on every sign, and their range is a median 2% of the largest size.", "series_in_HSE06": {"hydrostatic_pressure": {"volume_change_%": [-1.5, 0.0, 1.5], "pressure_GPa": [1.13, 0.0, -1.04], "band_gap_eV": [0.796, 0.74, 0.686], "charge_0": {"change_in_formation_energy_meV": [112, 0, -109], "mean_distance_from_Ga_to_its_3_nearest_Ge_Å": [2.409, 2.421, 2.432], "mean_distance_from_Bi_to_its_3_nearest_Ge_Å": [2.671, 2.683, 2.695]}}, "biaxial_strain_on_(0 0 1)_unless_another_is_named": {"strain_%": [-2.0, -1.0, 0.0, 1.0, 2.0], "stress_GPa": [-3.05, -1.47, 0.0, 1.36, 2.62], "volume_change_per_unit_strain": 1.3, "band_gap_eV": [0.715, 0.735, 0.74, 0.598, 0.45], "charge_0": {"change_in_formation_energy_meV": [193, 96, 0, -96, -192], "mean_distance_from_Ga_to_its_3_nearest_Ge_Å": [2.401, 2.41, 2.421, 2.431, 2.441], "mean_distance_from_Bi_to_its_3_nearest_Ge_Å": [2.663, 2.673, 2.683, 2.693, 2.704]}}, "uniaxial_stress_along_[1 1 0]_unless_another_is_named": {"strain_%": [-1.0, 0.0, 1.0], "stress_GPa": [-1.42, 0.0, 1.35], "volume_change_per_unit_strain": 0.64, "band_gap_eV": [0.639, 0.74, 0.616], "charge_0": {"direction": ["[1 1 0]", null, "[1 -1 0]"], "change_in_formation_energy_meV": [46, 0, -48], "mean_distance_from_Ga_to_its_3_nearest_Ge_Å": [2.417, 2.421, 2.428], "mean_distance_from_Bi_to_its_3_nearest_Ge_Å": [2.679, 2.683, 2.689]}}}, "run_times": ["HSE06 relaxation and search for lower states of the perfect supercell, in the DFT code (256 atoms): 84 s on one H200.", "HSE06 relaxation and search for lower states, in the DFT code (256 atoms): 88 s on one H100.", "HSE06 relaxations and searches for lower states under strain of the perfect supercell, in the DFT code, 4 runs (256 atoms): 146 to 266 s each on one H200.", "HSE06 relaxations and searches for lower states under strain, in the DFT code (256 atoms): 638 s on one H100.", "DD-r²SCAN relaxation and search for lower states of the perfect supercell, in the DFT code (256 atoms): 108 s on one H200.", "DD-r²SCAN relaxation and search for lower states, in the DFT code (256 atoms): 107 s on one H100.", "r²SCAN relaxation and search for lower states of the perfect supercell, in the DFT code (256 atoms): 252 s on 32 vCPUs (AMD EPYC).", "r²SCAN relaxation and search for lower states, in the DFT code (256 atoms): 506 s on 32 vCPUs (AMD EPYC 9755)."]}